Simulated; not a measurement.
{"material": "R-3m Th₃N₄(0001) on I4₁/amd BaCu₂O₂(112)", "family": "junctions of semiconductors and insulators", "design": {"substrate": "BaCu2O2", "film": "Th3N4", "fit": 1}, "method": "One abrupt interface between two stoichiometric slabs in vacuum, at 0 K, with the film strained to the substrate. Indices are on the axes of each space group's standard setting. Each crystal was relaxed beforehand in r²SCAN+rVV10 in VASP. The learned potential PET-MAD ranked its faces and endings, and with D3 chose the arrangement, and but for magnetic metals and some other magnets set the film's thinning and inner displacements and each slab's far face, which DFT holds as they are. r²SCAN+rVV10 in our DFT code (PAW, 480 eV, dipole correction) relaxed up to 6 Å on each side of the interface, and the same atoms of each slab alone, for up to three pairs of endings. The values are those of the pair with the highest work of separation less the cost of its two cuts, which is the potential's less what the bare slabs gain in DFT. Band edges are those of the unstrained bulk crystals in HSE06, plus any spin–orbit shift from r²SCAN in VASP, lined up by the atoms' potentials in each slab's middle, and followed to the interface along any field there.", "check_against_measurements": {"summary": "The valence offsets were compared with published measurements on 103 pairs, whatever face was measured, and the conduction offsets on 40, many of them derived from measured gaps. They were 0.91 and 0.93 eV off (root mean square). Half of the valence offsets were within 0.38 eV, but 19 missed by over 1 eV, and the worst by 3.9 eV. Sorted afterwards, those with a face that is said to be made neutral by a partly filled plane, or with a warning of a field, did no better than predicting no change, and those with a gap of over 6 eV were about 1.2 eV off. The work and the dipole are unchecked. About a fifth of the library was added after this comparison: most of its magnets, ordered alloys and semimetals, every crystal of over 24 atoms, and those with Pr, Nd or a noble gas.", "properties": {"valence offset": {"bar": "missed, with a mean error in a change of 0.92 eV, against a bar of 0.35 and 1.76 for predicting no change", "least_change_taken_as_resolved": "0.95 eV"}, "conduction offset": {"bar": "missed, with a mean error in a change of 0.70 eV, against a bar of 0.35 and 1.42 for predicting no change", "least_change_taken_as_resolved": "0.95 eV"}}}, "known_limit": "Our DFT code often warns that a k-mesh, which is shifted off Γ, lacks the crystal's symmetry. For 107 bulk crystals with that warning, the HSE06 gaps were within 0.1 eV of VASP's. Its effect on the slabs is untested.", "warnings": ["Nothing tests how far the two crystals would react in time, or whether this interface could be grown. Other faces, endings or oxygen contents can give very different values."], "caution": "Some of these results are doubtful; see the notes after them.", "substrate": {"formula": "BaCu2O2", "space_group": "I4_1/amd", "lattice_lengths_A": [5.693, 5.693, 10.027], "face": "(112)", "cells_in_the_ending": 1, "outer_planes_before_relaxing": "CuO₂, Ba₂Cu₂ at 1.6 Å (the cut goes through a plane of Cu₂O₄, and leaves it partly filled, with CuO₂)", "on_the_relaxed_bare_face": "each element's outermost atom lies at a depth of 0.0 Å for Cu, 0.0 Å for O and 1.2 Å for Ba", "hse06_gap_eV": 2.58, "r2scan_rvv10_gap_without_spin_orbit_coupling_eV": 1.58, "spin_orbit_coupling_included": true, "bare_ionisation_energy_eV": 5.71, "bare_electron_affinity_eV": 3.13}, "film": {"formula": "Th3N4", "space_group": "R-3m", "lattice_lengths_A": [3.872, 3.872, 27.299], "face": "(0001)", "cells_in_the_ending": 1, "outer_planes_before_relaxing": "N, Th at 0.6 Å, N at 2.4 Å", "on_the_relaxed_bare_face": "each element's outermost atom lies at a depth of 0.0 Å for N and 0.5 Å for Th", "note": "The lattice lengths are the unstrained crystal's, and the bare levels the strained film's.", "hse06_gap_eV": 2.23, "r2scan_rvv10_gap_without_spin_orbit_coupling_eV": 1.74, "spin_orbit_coupling_included": true, "bare_ionisation_energy_eV": 4.78, "bare_electron_affinity_eV": 2.55}, "fit": "4 cells of Th₃N₄(0001) on 1 of BaCu₂O₂(112), with [10-10] along [11-1], in 51.8 Å² and 116 atoms; the film is strained by +4.0% and −4.1% in the plane and +0.2% along its normal", "values": {"valence_offset_eV": 0.93, "conduction_offset_eV": 0.59, "work_of_separation_J_per_m2": 1.57, "shortest_distance_across_A": 1.86, "interface_dipole_eV": 0.01, "alignment": "staggered (type II), with the lower conduction edge in BaCu₂O₂ and the higher valence edge in Th₃N₄"}, "standard_errors": {}, "definitions": {"valence_offset_eV": "The film's valence edge less the substrate's.", "conduction_offset_eV": "The film's conduction edge less the substrate's.", "work_of_separation_J_per_m2": "The energy to part the interface into two relaxed slabs, with the film still strained.", "shortest_distance_across_A": "The shortest distance between an atom of the substrate and one of the film.", "interface_dipole_eV": "How far joining raises the film's levels against the substrate's, from where a common vacuum level puts them."}, "search": ["the learned potential PET-MAD, with D3's dispersion, relaxed 32 placings, and has a work of separation of 1.68 J/m² for this one", "BaCu₂O₂ ends, before relaxing and in one cell of its face, in CuO₂, Ba₂Cu₂ at 1.6 Å (the cut goes through a plane of Cu₂O₄, and leaves it partly filled, with CuO₂)", "Th₃N₄ ends, before relaxing and in one cell of its face, in N, Th at 0.6 Å, N at 2.4 Å"], "other_endings": [], "bonding": "shortest distance across 1.86 Å (N–Cu, the film's atom first); contacts within 1.17 times their covalent radii and 0.7 Å of both atoms' shortest: N–Cu 1.9 per nm² at 1.86 Å, Th–O 5.8 per nm² at 2.30–2.52 Å, N–Ba 3.9 per nm² at 2.69–2.71 Å", "structure": {"cell_A": [[6.429, 0.0, 0.0], [0.0, 8.051, 0.0], [0.0, 0.0, 50.4]], "symbols": "O Cu O Ba Ba Cu Cu O O Cu Cu O O Ba Ba Cu Cu O O Cu Cu O O Ba Ba Cu Cu O O Cu Cu O O Ba Ba Cu Cu O O Cu Cu O O Ba Ba Cu Cu O O Cu Cu O O Ba Ba Cu Cu O Cu O N Th N Th N Th N N Th N Th N Th N N Th N Th N Th N N Th N Th N Th N N Th N Th N Th N N Th N Th N Th N N Th N Th N Th N N Th N Th N Th N", "substrate_atoms": 60, "positions_from_the_learned_potential_A": [[5.76, 6.01, 7.23], [0.6, 4.77, 7.09], [2.1, 3.77, 7.15], [3.59, 5.54, 8.25], [0.25, 7.87, 8.52], [6.06, 3.55, 8.82], [1.83, 2.73, 8.56], [1.63, 1.83, 10.13], [4.84, 3.99, 10.16], [3.14, 0.82, 10.15], [6.22, 5.23, 10.54], [4.72, 7.98, 10.12], [1.45, 6.06, 10.2], [5.96, 1.96, 11.68], [2.74, 4.03, 11.65], [1.25, 7.08, 11.69], [4.45, 6.96, 11.63], [4.12, 6.04, 13.19], [0.9, -0.0, 13.19], [5.65, 5.03, 13.26], [2.43, 1.01, 13.26], [0.74, 4.03, 13.32], [3.96, 2.01, 13.32], [2.08, 6.04, 14.83], [5.3, -0.0, 14.83], [3.69, 3.02, 14.83], [0.48, 3.02, 14.83], [0.21, 2.01, 16.33], [3.42, 4.03, 16.33], [1.74, 1.01, 16.4], [4.95, 5.03, 16.4], [3.26, -0.0, 16.46], [0.05, 6.04, 16.46], [4.6, 2.01, 17.96], [1.39, 4.03, 17.96], [6.21, 7.04, 17.96], [3.0, 7.04, 17.96], [2.73, 6.04, 19.47], [5.94, -0.0, 19.47], [4.26, 5.03, 19.53], [1.04, 1.01, 19.53], [5.78, 4.03, 19.6], [2.57, 2.01, 19.6], [0.7, 6.09, 21.05], [3.88, 0.03, 21.09], [2.29, 2.99, 21.1], [5.65, 2.93, 21.06], [5.38, 1.9, 22.54], [2.1, 3.96, 22.64], [0.44, 0.81, 22.78], [3.56, 5.02, 22.59], [1.94, 7.79, 23.03], [4.99, 6.13, 22.54], [3.19, 1.98, 24.14], [0.01, 4.14, 24.03], [4.93, 6.83, 24.23], [2.33, 7.03, 24.74], [5.42, 7.26, 25.93], [0.03, 0.57, 25.28], [0.87, 2.17, 25.24], [2.57, 4.59, 43.31], [1.6, 2.58, 42.76], [0.09, 4.61, 40.86], [2.28, 4.59, 39.69], [1.15, 2.59, 38.48], [6.4, 4.61, 36.63], [2.22, 4.61, 36.06], [0.02, 4.61, 34.17], [2.26, 4.61, 33.6], [1.1, 2.6, 31.74], [3.31, 2.44, 30.62], [1.95, 4.84, 29.07], [0.85, 2.6, 27.46], [3.2, 2.48, 26.91], [2.57, 0.57, 43.31], [1.6, 6.6, 42.76], [0.09, 0.58, 40.86], [2.28, 0.56, 39.69], [1.15, 6.62, 38.48], [6.4, 0.58, 36.63], [2.22, 0.58, 36.06], [0.02, 0.58, 34.17], [2.26, 0.59, 33.6], [1.1, 6.62, 31.74], [3.17, 6.56, 30.58], [2.46, 0.52, 29.42], [0.64, 6.43, 27.5], [2.72, 6.52, 26.49], [5.78, 6.6, 43.31], [4.82, 4.59, 42.76], [3.3, 6.62, 40.86], [5.5, 6.6, 39.69], [4.36, 4.61, 38.48], [3.19, 6.62, 36.63], [5.43, 6.62, 36.06], [3.24, 6.62, 34.17], [5.48, 6.62, 33.6], [4.31, 4.61, 31.74], [6.36, 4.57, 30.55], [5.0, 6.14, 29.09], [3.94, 4.63, 27.48], [6.15, 4.45, 26.74], [5.78, 2.58, 43.31], [4.82, 0.56, 42.76], [3.3, 2.59, 40.86], [5.5, 2.58, 39.69], [4.36, 0.58, 38.48], [3.19, 2.6, 36.63], [5.43, 2.6, 36.06], [3.24, 2.6, 34.17], [5.48, 2.6, 33.6], [4.31, 0.59, 31.74], [0.07, 0.7, 30.43], [5.32, 2.78, 29.52], [3.99, 0.4, 27.53], [6.25, 0.58, 28.15]], "relaxed_positions_A": [[5.76, 6.01, 7.23], [0.6, 4.77, 7.09], [2.1, 3.77, 7.15], [3.59, 5.54, 8.25], [0.25, 7.87, 8.52], [6.06, 3.55, 8.82], [1.83, 2.73, 8.56], [1.63, 1.83, 10.13], [4.84, 3.99, 10.16], [3.14, 0.82, 10.15], [6.22, 5.23, 10.54], [4.72, 7.98, 10.12], [1.45, 6.06, 10.2], [5.96, 1.96, 11.68], [2.74, 4.03, 11.65], [1.25, 7.08, 11.69], [4.45, 6.96, 11.63], [4.12, 6.04, 13.19], [0.9, 0.0, 13.19], [5.65, 5.03, 13.26], [2.43, 1.01, 13.26], [0.74, 4.03, 13.32], [3.96, 2.01, 13.32], [2.08, 6.04, 14.83], [5.3, 0.0, 14.83], [3.69, 3.02, 14.83], [0.48, 3.02, 14.83], [0.21, 2.01, 16.33], [3.42, 4.03, 16.33], [1.74, 1.01, 16.4], [4.95, 5.03, 16.4], [3.26, 0.0, 16.46], [0.05, 6.04, 16.46], [4.6, 2.01, 17.96], [1.39, 4.03, 17.96], [6.21, 7.04, 17.96], [3.0, 7.04, 17.96], [2.73, 6.04, 19.47], [5.94, 0.0, 19.47], [4.26, 5.03, 19.53], [1.04, 1.01, 19.53], [5.78, 4.03, 19.6], [2.57, 2.01, 19.6], [0.72, 6.09, 21.09], [3.89, 0.04, 21.11], [2.26, 2.99, 21.1], [5.64, 2.94, 21.06], [5.4, 1.88, 22.53], [2.06, 3.97, 22.63], [0.46, 0.81, 22.77], [3.54, 5.0, 22.56], [1.95, 7.77, 23.01], [4.97, 6.09, 22.49], [3.2, 2.0, 24.17], [-0.04, 4.12, 24.09], [4.93, 6.8, 24.17], [2.34, 7.05, 24.74], [5.45, 7.19, 25.86], [0.03, 0.55, 25.26], [0.87, 2.15, 25.22], [2.51, 4.57, 43.31], [1.55, 2.55, 42.75], [0.03, 4.59, 40.86], [2.23, 4.57, 39.68], [1.09, 2.57, 38.47], [6.35, 4.59, 36.62], [2.16, 4.59, 36.05], [-0.03, 4.59, 34.17], [2.21, 4.59, 33.6], [1.04, 2.58, 31.74], [3.22, 2.54, 30.56], [2.02, 4.58, 29.1], [0.91, 2.58, 27.47], [3.27, 2.48, 26.82], [2.51, 0.54, 43.31], [1.55, 6.58, 42.75], [0.03, 0.56, 40.86], [2.23, 0.54, 39.68], [1.09, 6.6, 38.47], [6.35, 0.56, 36.62], [2.16, 0.56, 36.05], [-0.03, 0.56, 34.17], [2.21, 0.56, 33.6], [1.04, 6.6, 31.74], [3.18, 6.61, 30.62], [2.41, 0.51, 29.37], [0.66, 6.46, 27.5], [2.74, 6.52, 26.48], [5.73, 6.58, 43.31], [4.76, 4.57, 42.75], [3.25, 6.6, 40.86], [5.44, 6.58, 39.68], [4.31, 4.59, 38.47], [3.14, 6.6, 36.62], [5.38, 6.6, 36.05], [3.18, 6.6, 34.17], [5.42, 6.6, 33.6], [4.26, 4.59, 31.74], [6.34, 4.56, 30.56], [5.03, 6.2, 29.11], [3.99, 4.62, 27.49], [6.19, 4.44, 26.77], [5.73, 2.56, 43.31], [4.76, 0.54, 42.75], [3.25, 2.57, 40.86], [5.44, 2.55, 39.68], [4.31, 0.56, 38.47], [3.14, 2.57, 36.62], [5.38, 2.57, 36.05], [3.18, 2.58, 34.17], [5.42, 2.58, 33.6], [4.26, 0.56, 31.74], [-0.02, 0.68, 30.43], [5.29, 2.74, 29.52], [4.03, 0.4, 27.52], [6.27, 0.57, 28.06]], "largest_force_eV_per_A": 0.051}, "notes_on_the_results": {"warnings": ["BaCu₂O₂'s bare levels, and so the dipole, are those of its partly filled plane, and may be far from a real surface's. So may the line-up, where the crystals hardly bond.", "The joined cell has rearranged, moving an atom of O in BaCu₂O₂ by 1.2 Å, and another search could end elsewhere.", "Alone, the slab of BaCu₂O₂ has rearranged, moving an atom of Cu by 1.2 Å. Its bare levels are that slab's, and the work is measured against it."]}, "run_times": ["structure search with the learned potential PET-MAD and D3 (116 atoms): 191 s on 16 vCPUs (AMD EPYC).", "r²SCAN+rVV10 potentials and edges of a bulk crystal in our DFT code, 2 runs (7 to 10 atoms): 6 s each on 16 vCPUs (AMD EPYC).", "HSE06 band edges of a bulk crystal in our DFT code, 2 runs (7 to 10 atoms): 7 s each on 16 vCPUs (AMD EPYC).", "r²SCAN+rVV10 relaxation of a slab in our DFT code, 3 runs (56 to 116 atoms): 95 to 1,141 s each on 16 vCPUs (Intel Xeon).", "r²SCAN+rVV10 single point of a slab in our DFT code, 3 runs (56 to 116 atoms): 51 to 314 s each on 16 vCPUs (Intel Xeon)."]}